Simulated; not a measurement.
{"formula": "Ca2TeO5", "space_group": "P2_1/c", "property": "effective masses", "method": {"name": "r²SCAN without spin–orbit coupling or phonons, as the bare bands' conductivity masses, averaged over each edge's carriers at 300 K", "program": "The DFT code and BoltzTraP2 26.3.1", "known_error": "We have no test on bands as narrow as its holes', whose masses depend strongly on the functional, and whose real carriers often hop as small polarons, while in our tests the electrons' masses of 12 semiconductors were 8% off HSE06's."}, "notes": ["A carrier's mass is the harmonic mean over directions.", "The distance to the next band is the least at one k-point, among the states within 0.1 eV of the edge.", "Values are capped at 50 mₑ. A heavier mass is only rough, and the interpolation's noise can make it far too light.", "Coordinates of k are in the reciprocal axes of the conventional cell.", "The remaining notes are on the crystal's structure and ground state.", "The gap in r²SCAN is typically 20 to 30% too narrow, by our tests."], "structure": {"cell": {"a": 7.441, "b": 5.367, "c": 11.075, "beta": 108.29}, "sites": [["Ca", "4e", 0.1558, 0.0603, 0.3171], ["Ca", "4e", 0.3405, 0.5048, 0.1358], ["Te", "2a", 0, 0, 0], ["Te", "2b", 0.5, 0, 0], ["O", "4e", 0.0174, 0.2382, 0.619], ["O", "4e", 0.1079, 0.7118, 0.6411], ["O", "4e", 0.2511, 0.1348, 0.9997], ["O", "4e", 0.3982, 0.6973, 0.9229], ["O", "4e", 0.4471, 0.1609, 0.8362]], "relaxed_in": "r²SCAN", "starting_structure": "a guess, made by putting other elements into another crystal's structure, and relaxing or resizing it with learned potentials"}, "values": {"electron_mass_mₑ": 0.63, "electron_masses_by_direction_mₑ": {"along b": 0.57, "at 5° from a": 0.58, "at 5° from the normal to the ab plane": 0.78}, "electron_density_of_states_mass_mₑ": 0.61, "effective_density_of_conduction_states_at_300_K_per_cm3": 1.2e+19, "conduction_bottom_at": "Γ", "distance_to_the_next_conduction_band_eV": 0.36, "hole_mass_mₑ": 8.3, "hole_masses_by_direction_mₑ": {"along b": 3.0, "at 7° from c": "over 50", "at 7° from the normal to the bc plane": "over 50"}, "hole_density_of_states_mass_mₑ": 16, "effective_density_of_valence_states_at_300_K_per_cm3": 1.6e+21, "valence_top_at": "zone-boundary point k = (0, 0.5, 0.5)", "distance_to_the_next_valence_band_eV": 0.0}, "ground_state": {"method": "r²SCAN", "program": "dft", "energy_above_hull_meV_per_atom": 2, "magnetic_order": "none"}, "notes_on_the_results": {"notes": ["Holes, whose edge lies at the zone-boundary point k = (0, 0.5, 0.5): 2.97 mₑ along b, 75 at 7° from c and 100 at 7° from the normal to the bc plane, with a harmonic mean of 8.33. Their density-of-states mass, with all bands and valleys, is 16.2 mₑ. Two bands meet at the edge, to within 5 meV."]}, "run_times": {"this_property": ["r²SCAN single point with band energies, 5 runs (32 atoms, 24 k-points): from 12 s (bands at 39 k-points) to 46 s (bands at 320 k-points) on 16 vCPUs (AMD EPYC), summing to 3.0 min.", "r²SCAN single point with band energies (32 atoms, 24 k-points, bands at 1 k-point): 17 s on 4 vCPUs (Intel Xeon).", "BoltzTraP2, band interpolation and Boltzmann transport (32 atoms, 10 bands, 527 irreducible k-points): 4 s on 4 vCPUs (AMD EPYC).", "Together these used 50 vCPU-minutes."]}}